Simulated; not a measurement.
{"material": "P6₂22 TaGe₂(0001) on R-3c TeO₃(0001)", "family": "metals on semiconductors and insulators", "design": {"substrate": "TeO3", "film": "TaGe2", "fit": 1}, "method": "One abrupt interface between two stoichiometric slabs in vacuum, at 0 K, with the film strained to the substrate. Indices are on the axes of each space group's standard setting. Each crystal was relaxed beforehand in r²SCAN+rVV10 in VASP. The learned potential PET-MAD ranked its faces and endings, and with D3 chose the arrangement, and but for magnetic metals and some other magnets set the film's thinning and inner displacements and each slab's far face, which DFT holds as they are. r²SCAN+rVV10 in our DFT code (PAW, 480 eV, dipole correction) relaxed up to 6 Å on each side of the interface, and the same atoms of each slab alone, for up to three pairs of endings. The values are those of the pair with the highest work of separation less the cost of its two cuts, which is the potential's less what the bare slabs gain in DFT. Band edges are those of the unstrained bulk crystals in HSE06, plus any spin–orbit shift from r²SCAN in VASP, lined up by the atoms' potentials in each slab's middle, and followed to the interface along any field there.", "check_against_measurements": {"summary": "The barriers were compared with published measurements on 249 pairs, whatever face was measured and with a pair's two barriers related by its measured gap, and were 0.45 eV off for electrons and 0.53 for holes (root mean square), with the largest misses on wide gaps. Their differences between two substrates under one metal beat predicting none, though for electrons only narrowly without the gaps of over 5 eV, but those between two metals on one substrate didn't: they were 0.44 eV off against 0.38, though 70% of those measured at 0.2 eV or more had the right sign. The works were compared with those of 62 pairs, mostly from liquid drops on ceramics or glass and then raised by 28% (the median by which the solid metals' calculated surface energies exceed their liquids' measured surface tensions), and were 0.76 J/m² too high on average, most of all on nitrides, SiC and diamond, and their differences were worse than predicting none (1.04 against 0.54 J/m²). The dipole is unchecked. Where two metals' barriers were calculated to differ by 0.65 eV or more, the measured difference was typically a third of that, so a ranking of metals is the calculation's, and may not hold in real contacts. The 25 electron barriers that were calculated at 0.6 eV or less, with 1.5 eV or more for holes, were 0.5 eV too low on average. About a fifth of the library was added after this comparison: most of its magnets, ordered alloys and semimetals, every crystal of over 24 atoms, and those with Pr, Nd or a noble gas. Eleven electron barriers with those metals, seven of them Cr's, were then 0.77 eV off, or 0.43 without Cr on BN, which was 2.2 eV too low. Three more were stopped unfinished.", "properties": {"electron barrier": {"bar": "missed, with an error in a change of substrate of 0.63 eV, against a bar of 0.40 and 1.31 for predicting no change", "least_change_taken_as_resolved": "0.65 eV"}, "hole barrier": {"bar": "missed, with an error in a change of substrate of 0.80 eV, against a bar of 0.40 and 1.71 for predicting no change", "least_change_taken_as_resolved": "0.8 eV"}}, "failed": {"a barrier's change between two metals on one substrate": "an error of 0.44 eV, against a bar of 0.40 and 0.38 for predicting no change", "work of separation": "an error in a change of 1.04 J/m², against a bar of 0.45 and 0.54 for predicting no change"}}, "known_limit": "Against measurements of liquid metals on crystals with a gap, this method's works of separation did worse than predicting no change. They are those of ideal, clean faces, and can be many times the measured ones, above all on diamond, SiC and nitrides. Our DFT code often warns that a k-mesh, which is shifted off Γ, lacks the crystal's symmetry. For 107 bulk crystals with that warning, the HSE06 gaps were within 0.1 eV of VASP's. Its effect on the slabs is untested.", "warnings": ["Nothing tests how far the two crystals would react in time, or whether this interface could be grown. Other faces, endings or oxygen contents can give very different values."], "caution": "Some of these results are doubtful; see the notes after them.", "substrate": {"formula": "TeO3", "space_group": "R-3c", "lattice_lengths_A": [4.883, 4.883, 13.041], "face": "(0001)", "cells_in_the_ending": 2, "outer_planes_before_relaxing": "O₃, Te₂ at 1.1 Å, O₆ at 2.2 Å", "on_the_relaxed_bare_face": "each element's outermost atom lies at a depth of 0.0 Å for O and 1.4 Å for Te", "hse06_gap_eV": 3.15, "r2scan_rvv10_gap_without_spin_orbit_coupling_eV": 2.13, "spin_orbit_coupling_included": true, "bare_ionisation_energy_eV": 11.27, "bare_electron_affinity_eV": 8.13}, "film": {"formula": "TaGe2", "space_group": "P6_222", "lattice_lengths_A": [4.948, 4.948, 6.731], "face": "(0001)", "cells_in_the_ending": 1, "outer_planes_before_relaxing": "TaGe₂, TaGe₂ at 2.2 Å", "on_the_relaxed_bare_face": "each element's outermost atom lies at a depth of 0.0 Å for Ge and 0.4 Å for Ta", "note": "The lattice lengths are the unstrained crystal's, and the bare levels the strained film's.", "bare_work_function_eV": 4.45}, "fit": "2 cells of TaGe₂(0001) on 2 of TeO₃(0001), with [11-20] along [2-1-10], in 41.3 Å² and 108 atoms; the film is strained by −1.3% and −1.3% in the plane and +0.8% along its normal", "values": {"electron_barrier_eV": -0.29, "hole_barrier_eV": 3.43, "work_of_separation_J_per_m2": 4.55, "shortest_distance_across_A": 1.81, "interface_dipole_eV": -3.39}, "standard_errors": {"electron_barrier_eV": 0.29, "hole_barrier_eV": 0.29, "interface_dipole_eV": 0.29}, "definitions": {"electron_barrier_eV": "The substrate's conduction edge less the Fermi level.", "hole_barrier_eV": "The Fermi level less the substrate's valence edge.", "work_of_separation_J_per_m2": "The energy to part the interface into two relaxed slabs, with the film still strained.", "shortest_distance_across_A": "The shortest distance between an atom of the substrate and one of the film.", "interface_dipole_eV": "How far joining raises the film's levels against the substrate's, from where a common vacuum level puts them.", "standard_errors": "Rough allowances for tied endings, a field in a slab, charge in r²SCAN's bands or a semimetal's gap on the k-mesh. They aren't statistical, and leave out the method's own error."}, "search": ["the learned potential PET-MAD, with D3's dispersion, relaxed 32 placings of 2 pairs of endings, and has a work of separation of 4.94 J/m² for this one", "TeO₃(0001) is made neutral by a partly filled outer plane, and ends, before relaxing and in 2 cells of its face, in O₃, Te₂ at 1.1 Å, O₆ at 2.2 Å", "TaGe₂ ends, before relaxing and in one cell of its face, in TaGe₂, TaGe₂ at 2.2 Å", "TaGe₂ is chiral, and the search may have laid it in either hand"], "other_endings": [], "bonding": "shortest distance across 1.81 Å (Ta–O, the film's atom first); contacts within 1.17 times their covalent radii and 0.7 Å of both atoms' shortest: Ta–O 7.3 per nm² at 1.81–2.05 Å, Ge–O 2.4 per nm² at 1.83 Å", "structure": {"cell_A": [[2.442, 4.229, 0.0], [-7.325, 4.229, 0.0], [0.0, 0.0, 48.0]], "symbols": "O O O Te Te O O O O O O Te Te O O O O O O Te Te O O O O O O Te Te O O O O O O Te Te O O O O O O Te Te O O O O O O Te Te O O O O O O Te Te O O O O O O Te Te O O O Ta Ge Ge Ta Ge Ge Ta Ge Ge Ta Ge Ge Ta Ge Ge Ta Ge Ge Ta Ge Ge Ta Ge Ge Ta Ge Ge Ta Ge Ge Ta Ge Ge Ta Ge Ge", "substrate_atoms": 72, "positions_from_the_learned_potential_A": [[1.72, 4.54, 7.64], [0.35, 1.13, 7.44], [-3.0, 1.97, 7.07], [-2.31, 1.37, 8.62], [-5.03, 5.65, 8.6], [-3.27, 2.68, 9.69], [-5.61, 4.11, 9.55], [-3.31, 5.72, 9.63], [1.57, 2.76, 9.73], [-0.69, 4.1, 9.47], [-0.81, 1.51, 9.8], [-2.43, 6.99, 10.78], [0.01, 2.85, 10.88], [-4.03, 7.14, 11.87], [-1.71, 5.59, 11.87], [-4.03, 4.13, 11.86], [-1.59, 2.91, 11.9], [0.75, 1.42, 11.91], [0.86, 4.2, 11.9], [-7.31, 4.23, 13.02], [-2.46, 4.23, 13.02], [-0.88, 1.3, 14.1], [-3.13, 2.82, 14.1], [-0.88, 4.34, 14.1], [-3.32, 5.53, 14.1], [-5.57, 7.05, 14.1], [-5.76, 4.34, 14.1], [-2.44, 1.41, 15.19], [-4.88, 5.64, 15.19], [-1.56, 5.75, 16.28], [0.69, 4.23, 16.28], [-1.56, 2.71, 16.28], [0.88, 1.52, 16.28], [-4.2, 4.23, 16.28], [-4.01, 6.94, 16.28], [-4.88, 2.82, 17.36], [-0.0, 2.82, 17.36], [-5.76, 4.12, 18.45], [-0.69, 1.41, 18.45], [1.56, 2.93, 18.45], [-0.88, 4.12, 18.45], [-3.13, 5.64, 18.45], [-3.32, 2.93, 18.45], [-0.0, 0.0, 19.54], [-2.44, 4.23, 19.54], [0.88, 4.34, 20.62], [-4.2, 7.05, 20.62], [-6.45, 5.53, 20.62], [-4.01, 4.34, 20.62], [-1.76, 2.82, 20.62], [-1.56, 5.53, 20.62], [-0.0, 5.64, 21.7], [-4.88, 5.64, 21.7], [-3.29, 2.75, 22.85], [-5.62, 4.25, 22.85], [-3.29, 5.68, 22.82], [-5.74, 6.96, 22.86], [-0.73, 4.25, 22.87], [-0.87, 1.45, 22.86], [-2.46, 7.04, 23.86], [-0.02, 2.81, 23.9], [-4.02, 7.1, 24.97], [-1.73, 5.71, 25.12], [-4.12, 4.13, 25.13], [-1.59, 2.89, 25.03], [0.7, 1.47, 25.17], [0.78, 4.11, 25.16], [-4.88, 8.43, 26.09], [-2.48, 4.24, 26.07], [-1.16, 1.37, 27.41], [-3.29, 2.54, 28.22], [-3.98, 5.65, 27.64], [0.69, 1.59, 40.68], [0.72, 4.42, 40.93], [-4.21, 7.22, 40.93], [1.91, 3.7, 38.56], [-0.56, 2.33, 38.57], [-5.39, 5.07, 38.58], [-1.76, 1.58, 36.32], [0.66, 3.0, 36.32], [-6.62, 4.39, 36.32], [0.67, 1.58, 34.06], [0.65, 4.39, 34.07], [-4.18, 7.23, 34.09], [1.91, 3.71, 31.87], [-0.52, 2.34, 31.7], [-5.44, 5.09, 31.81], [-1.75, 1.65, 29.09], [0.75, 3.01, 29.45], [-6.62, 4.41, 29.57], [-1.75, 5.82, 40.68], [-4.17, 4.42, 40.93], [-1.77, 2.99, 40.93], [-2.98, 3.7, 38.56], [-3.0, 6.56, 38.57], [-0.51, 5.07, 38.58], [-4.2, 5.81, 36.32], [-4.22, 3.0, 36.32], [-1.73, 4.39, 36.32], [-1.75, 5.81, 34.08], [-4.23, 4.39, 34.09], [-1.71, 3.0, 34.06], [-2.98, 3.71, 31.88], [-2.99, 6.51, 31.87], [-0.49, 5.13, 31.76], [-4.18, 5.84, 29.41], [-4.34, 3.09, 29.6], [-1.72, 4.41, 29.62]], "relaxed_positions_A": [[1.72, 4.54, 7.64], [0.35, 1.13, 7.44], [-3.0, 1.97, 7.07], [-2.31, 1.37, 8.62], [-5.03, 5.65, 8.6], [-3.27, 2.68, 9.69], [-5.61, 4.11, 9.55], [-3.31, 5.72, 9.63], [1.57, 2.76, 9.73], [-0.69, 4.1, 9.47], [-0.81, 1.51, 9.8], [-2.43, 6.99, 10.78], [0.01, 2.85, 10.88], [-4.03, 7.14, 11.87], [-1.71, 5.59, 11.87], [-4.03, 4.13, 11.86], [-1.59, 2.91, 11.9], [0.75, 1.42, 11.91], [0.86, 4.2, 11.9], [-7.31, 4.23, 13.02], [-2.46, 4.23, 13.02], [-0.88, 1.3, 14.1], [-3.13, 2.82, 14.1], [-0.88, 4.34, 14.1], [-3.32, 5.53, 14.1], [-5.57, 7.05, 14.1], [-5.76, 4.34, 14.1], [-2.44, 1.41, 15.19], [-4.88, 5.64, 15.19], [-1.56, 5.75, 16.28], [0.69, 4.23, 16.28], [-1.56, 2.71, 16.28], [0.88, 1.52, 16.28], [-4.2, 4.23, 16.28], [-4.01, 6.94, 16.28], [-4.88, 2.82, 17.36], [0.0, 2.82, 17.36], [-5.76, 4.12, 18.45], [-0.69, 1.41, 18.45], [1.56, 2.93, 18.45], [-0.88, 4.12, 18.45], [-3.13, 5.64, 18.45], [-3.32, 2.93, 18.45], [0.0, 0.0, 19.54], [-2.44, 4.23, 19.54], [0.88, 4.34, 20.62], [-4.2, 7.05, 20.62], [-6.45, 5.53, 20.62], [-4.01, 4.34, 20.62], [-1.76, 2.82, 20.62], [-1.56, 5.53, 20.62], [-0.0, 5.64, 21.72], [-4.88, 5.64, 21.72], [-3.32, 2.72, 22.84], [-5.58, 4.25, 22.83], [-3.31, 5.71, 22.81], [-5.77, 6.95, 22.84], [-0.7, 4.25, 22.84], [-0.87, 1.49, 22.84], [-2.47, 7.04, 23.9], [-0.03, 2.82, 23.91], [-4.02, 7.15, 24.95], [-1.79, 5.7, 25.11], [-4.09, 4.09, 25.13], [-1.6, 2.92, 24.97], [0.7, 1.47, 25.1], [0.78, 4.11, 25.14], [-4.91, 8.49, 26.11], [-2.48, 4.23, 26.12], [-1.09, 1.46, 27.25], [-3.23, 2.49, 28.03], [-3.98, 5.48, 27.47], [0.74, 1.53, 40.61], [0.77, 4.36, 40.86], [-4.16, 7.16, 40.87], [1.95, 3.64, 38.49], [-0.52, 2.27, 38.51], [-5.34, 5.01, 38.51], [-1.71, 1.53, 36.26], [0.71, 2.95, 36.26], [-6.57, 4.33, 36.26], [0.72, 1.52, 33.96], [0.7, 4.33, 33.99], [-4.12, 7.18, 34.0], [1.94, 3.64, 31.78], [-0.49, 2.25, 31.61], [-5.4, 5.03, 31.67], [-1.66, 1.59, 28.99], [0.87, 3.0, 29.33], [-6.61, 4.3, 29.41], [-1.71, 5.76, 40.61], [-4.12, 4.36, 40.86], [-1.72, 2.93, 40.87], [-2.93, 3.64, 38.49], [-2.96, 6.5, 38.51], [-0.46, 5.01, 38.51], [-4.15, 5.76, 36.26], [-4.17, 2.95, 36.26], [-1.69, 4.33, 36.26], [-1.7, 5.75, 34.0], [-4.19, 4.32, 33.99], [-1.67, 2.95, 33.96], [-2.95, 3.63, 31.75], [-2.96, 6.43, 31.78], [-0.46, 5.07, 31.66], [-4.11, 5.72, 29.25], [-4.28, 2.96, 29.46], [-1.67, 4.37, 29.51]], "largest_force_eV_per_A": 0.062}, "notes_on_the_results": {"warnings": ["Alone, the slab of TeO₃ carries a field, by which its bare levels were moved 0.31 eV.", "Alone, the slab of TeO₃ has states deep in its gap, as a face that isn't fully reconstructed does. Its bare levels, the dipole and the work may therefore be far from a real surface's, and so may the line-up where the crystals hardly bond.", "The Fermi level has reached r²SCAN's own conduction band, whose carriers hold it back, so the barriers are less sure. The edges are read just behind the relaxed atoms.", "A negative barrier's size isn't reliable, since the edges were corrected after the charge had settled, and the k-mesh misses the band's extremum. It means that there is little or no barrier, and that the other is about the gap.", "The joined cell has rearranged, moving an atom of O in TeO₃ by 3.2 Å, and another search could end elsewhere.", "The crystals have begun to react or mix, and the values include that. These atoms have lost at least half of their shortest bonds to their own crystal, and are bonded to the other: 1 O of TeO₃ (from Te to Ge).", "Alone, the slab of TeO₃ has rearranged, moving an atom of O by 1.6 Å. Its bare levels are that slab's, and the work is measured against it."]}, "run_times": ["structure search with the learned potential PET-MAD and D3 (108 atoms): 510 s on 16 vCPUs (AMD EPYC).", "r²SCAN+rVV10 potentials and edges of a bulk crystal in our DFT code (8 atoms): 7 s on 16 vCPUs (Intel Xeon).", "HSE06 band edges of a bulk crystal in our DFT code (8 atoms): 11 s on 16 vCPUs (AMD EPYC).", "r²SCAN+rVV10 relaxation of a slab in our DFT code, 3 runs (36 to 108 atoms): 150 to 369 s each on 16 vCPUs (AMD EPYC, Intel Xeon).", "r²SCAN+rVV10 single point of a slab in our DFT code, 3 runs (36 to 108 atoms): 55 to 448 s each on 16 vCPUs (AMD EPYC, Intel Xeon)."]}